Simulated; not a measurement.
{"material": "F-43m AlSb(110) on Pnnm PtO₂(010)", "family": "junctions of semiconductors and insulators", "design": {"substrate": "PtO2", "film": "AlSb", "fit": 1}, "method": "One abrupt interface between two stoichiometric slabs in vacuum, at 0 K, with the film strained to the substrate. Indices are on the axes of each space group's standard setting. Each crystal was relaxed beforehand in r²SCAN+rVV10 in VASP. The learned potential PET-MAD ranked its faces and endings, and with D3 chose the arrangement, and but for magnetic metals and some other magnets set the film's thinning and inner displacements and each slab's far face, which DFT holds as they are. r²SCAN+rVV10 in our DFT code (PAW, 480 eV, dipole correction) relaxed up to 6 Å on each side of the interface, and the same atoms of each slab alone, for up to three pairs of endings. The values are those of the pair with the highest work of separation less the cost of its two cuts, which is the potential's less what the bare slabs gain in DFT. Band edges are those of the unstrained bulk crystals in HSE06, plus any spin–orbit shift from r²SCAN in VASP, lined up by the atoms' potentials in each slab's middle, and followed to the interface along any field there.", "check_against_measurements": {"summary": "The valence offsets were compared with published measurements on 103 pairs, whatever face was measured, and the conduction offsets on 40, many of them derived from measured gaps. They were 0.91 and 0.93 eV off (root mean square). Half of the valence offsets were within 0.38 eV, but 19 missed by over 1 eV, and the worst by 3.9 eV. Sorted afterwards, those with a face that is said to be made neutral by a partly filled plane, or with a warning of a field, did no better than predicting no change, and those with a gap of over 6 eV were about 1.2 eV off. The work and the dipole are unchecked. About a fifth of the library was added after this comparison: most of its magnets, ordered alloys and semimetals, every crystal of over 24 atoms, and those with Pr, Nd or a noble gas.", "properties": {"valence offset": {"bar": "missed, with a mean error in a change of 0.92 eV, against a bar of 0.35 and 1.76 for predicting no change", "least_change_taken_as_resolved": "0.95 eV"}, "conduction offset": {"bar": "missed, with a mean error in a change of 0.70 eV, against a bar of 0.35 and 1.42 for predicting no change", "least_change_taken_as_resolved": "0.95 eV"}}}, "known_limit": "Our DFT code often warns that a k-mesh, which is shifted off Γ, lacks the crystal's symmetry. For 107 bulk crystals with that warning, the HSE06 gaps were within 0.1 eV of VASP's. Its effect on the slabs is untested.", "warnings": ["Nothing tests how far the two crystals would react in time, or whether this interface could be grown. Other faces, endings or oxygen contents can give very different values."], "caution": "Some of these results are doubtful; see the notes after them.", "substrate": {"formula": "PtO2", "space_group": "Pnnm", "lattice_lengths_A": [4.501, 4.525, 3.154], "face": "(010)", "cells_in_the_ending": 1, "outer_planes_before_relaxing": "O, Pt at 1.1 Å, O₂ at 2.2 Å (the cut goes through a plane of O₂, and leaves it partly filled, with O)", "on_the_relaxed_bare_face": "each element's outermost atom lies at a depth of 0.0 Å for O and 1.1 Å for Pt", "hse06_gap_eV": 2.11, "r2scan_rvv10_gap_without_spin_orbit_coupling_eV": 0.87, "spin_orbit_coupling_included": true, "bare_ionisation_energy_eV": 8.48, "bare_electron_affinity_eV": 6.37}, "film": {"formula": "AlSb", "space_group": "F-43m", "lattice_lengths_A": [6.165, 6.165, 6.165], "face": "(110)", "cells_in_the_ending": 1, "outer_planes_before_relaxing": "AlSb, AlSb at 2.2 Å", "on_the_relaxed_bare_face": "each element's outermost atom lies at a depth of 0.0 Å for Sb and 0.8 Å for Al", "note": "The lattice lengths are the unstrained crystal's, and the bare levels the strained film's.", "hse06_gap_eV": 1.55, "r2scan_rvv10_gap_without_spin_orbit_coupling_eV": 1.45, "spin_orbit_coupling_included": true, "bare_ionisation_energy_eV": 5.21, "bare_electron_affinity_eV": 3.65}, "fit": "1 cell of AlSb(110) on 2 of PtO₂(010), with [1-10] along [100], in 28.4 Å² and 82 atoms; the film is strained by +3.3% and +2.3% in the plane and −1.5% along its normal", "values": {"valence_offset_eV": 1.2, "conduction_offset_eV": 0.64, "work_of_separation_J_per_m2": 3.7, "shortest_distance_across_A": 1.77, "interface_dipole_eV": -2.07, "alignment": "staggered (type II), with the lower conduction edge in PtO₂ and the higher valence edge in AlSb"}, "standard_errors": {}, "definitions": {"valence_offset_eV": "The film's valence edge less the substrate's.", "conduction_offset_eV": "The film's conduction edge less the substrate's.", "work_of_separation_J_per_m2": "The energy to part the interface into two relaxed slabs, with the film still strained.", "shortest_distance_across_A": "The shortest distance between an atom of the substrate and one of the film.", "interface_dipole_eV": "How far joining raises the film's levels against the substrate's, from where a common vacuum level puts them."}, "search": ["the learned potential PET-MAD, with D3's dispersion, relaxed 32 placings, and has a work of separation of 3.54 J/m² for this one", "PtO₂ ends, before relaxing and in one cell of its face, in O, Pt at 1.1 Å, O₂ at 2.2 Å (the cut goes through a plane of O₂, and leaves it partly filled, with O)", "AlSb ends, before relaxing and in one cell of its face, in AlSb, AlSb at 2.2 Å"], "other_endings": [], "bonding": "shortest distance across 1.77 Å (Al–O, the film's atom first); contacts within 1.17 times their covalent radii and 0.7 Å of both atoms' shortest: Al–O 10.6 per nm² at 1.77–2.03 Å, Sb–O 3.5 per nm² at 1.98 Å, Al–Pt 7.0 per nm² at 2.40–2.47 Å, Sb–Pt 3.5 per nm² at 2.53 Å", "structure": {"cell_A": [[0.0, 4.501, 0.0], [-6.309, 0.0, 0.0], [0.0, 0.0, 60.48]], "symbols": "O Pt O O Pt O O Pt O O Pt O O Pt O O Pt O O Pt O O Pt O O Pt O O Pt O O Pt O O Pt O O Pt O O Pt O O Pt O O Pt O O Pt O O Pt O O Pt O O Pt O Al Sb Al Sb Al Sb Al Sb Al Sb Al Sb Al Sb Al Sb Al Sb Al Sb Al Sb", "substrate_atoms": 60, "positions_from_the_learned_potential_A": [[-3.16, 2.66, 7.73], [-1.58, 2.21, 8.82], [-3.16, 1.61, 9.9], [-1.58, 3.91, 9.87], [-3.16, 0.0, 11.03], [-1.58, 0.63, 12.11], [-3.15, 2.89, 12.2], [-1.58, 2.25, 13.28], [-3.15, 1.62, 14.36], [-1.58, 3.87, 14.45], [-3.15, 0.0, 15.54], [-1.58, 0.63, 16.62], [-3.15, 2.88, 16.72], [-1.58, 2.25, 17.8], [-3.15, 1.62, 18.89], [-1.58, 3.87, 18.98], [-3.15, 0.0, 20.06], [-1.58, 0.63, 21.15], [-3.15, 2.88, 21.24], [-1.58, 2.25, 22.33], [-3.15, 1.62, 23.41], [-1.58, 3.87, 23.5], [-3.16, 0.01, 24.58], [-1.58, 0.65, 25.63], [-3.17, 2.87, 25.71], [-1.59, 2.29, 26.8], [-3.13, 1.64, 27.89], [-1.59, 3.89, 27.87], [-3.17, 4.4, 29.19], [-1.54, 0.67, 30.18], [-0.0, 2.66, 7.73], [-4.73, 2.21, 8.82], [-0.0, 1.61, 9.9], [-4.73, 3.91, 9.87], [-0.0, 0.0, 11.03], [-4.73, 0.63, 12.11], [-0.0, 2.89, 12.2], [-4.73, 2.25, 13.28], [0.0, 1.62, 14.36], [-4.73, 3.87, 14.45], [0.0, 0.0, 15.54], [-4.73, 0.63, 16.62], [0.0, 2.88, 16.72], [-4.73, 2.25, 17.8], [0.0, 1.62, 18.89], [-4.73, 3.87, 18.98], [0.0, 0.0, 20.06], [-4.73, 0.63, 21.15], [0.0, 2.88, 21.24], [-4.73, 2.25, 22.33], [0.0, 1.62, 23.41], [-4.73, 3.87, 23.5], [-6.31, 0.01, 24.58], [-4.73, 0.64, 25.67], [-6.29, 2.91, 25.74], [-4.72, 2.28, 26.85], [-0.02, 1.7, 27.99], [-4.73, 3.79, 28.12], [-0.05, 4.18, 29.2], [-5.28, 2.02, 31.09], [-0.18, 2.17, 51.99], [-5.25, 4.42, 52.75], [-3.81, 4.42, 50.49], [-2.29, 2.17, 50.4], [-0.61, 2.16, 48.27], [-5.38, 4.41, 48.28], [-3.77, 4.4, 46.13], [-2.24, 2.15, 46.13], [-0.62, 2.15, 43.98], [-5.39, 4.4, 43.98], [-3.77, 4.4, 41.83], [-2.24, 2.15, 41.84], [-0.62, 2.15, 39.69], [-5.39, 4.4, 39.69], [-3.77, 4.4, 37.54], [-2.24, 2.15, 37.54], [-0.66, 2.17, 35.32], [-5.44, 4.42, 35.44], [-3.5, 4.42, 33.6], [-2.11, 2.17, 33.11], [-0.32, 1.97, 29.95], [-4.67, 4.0, 31.17]], "relaxed_positions_A": [[-3.16, 2.66, 7.73], [-1.58, 2.21, 8.82], [-3.16, 1.61, 9.9], [-1.58, 3.91, 9.87], [-3.16, 0.0, 11.03], [-1.58, 0.63, 12.11], [-3.15, 2.89, 12.2], [-1.58, 2.25, 13.28], [-3.15, 1.62, 14.36], [-1.58, 3.87, 14.45], [-3.15, 0.0, 15.54], [-1.58, 0.63, 16.62], [-3.15, 2.88, 16.72], [-1.58, 2.25, 17.8], [-3.15, 1.62, 18.89], [-1.58, 3.87, 18.98], [-3.15, 0.0, 20.06], [-1.58, 0.63, 21.15], [-3.15, 2.88, 21.24], [-1.58, 2.25, 22.33], [-3.15, 1.62, 23.41], [-1.58, 3.87, 23.5], [-3.15, 0.0, 24.58], [-1.57, 0.65, 25.66], [-3.15, 2.85, 25.72], [-1.59, 2.29, 26.84], [-3.14, 1.62, 27.88], [-1.58, 3.85, 28.03], [-3.25, 4.39, 29.17], [-1.51, 0.65, 30.17], [-0.0, 2.66, 7.73], [-4.73, 2.21, 8.82], [-0.0, 1.61, 9.9], [-4.73, 3.91, 9.87], [-0.0, 0.0, 11.03], [-4.73, 0.63, 12.11], [-0.0, 2.89, 12.2], [-4.73, 2.25, 13.28], [0.0, 1.62, 14.36], [-4.73, 3.87, 14.45], [0.0, 0.0, 15.54], [-4.73, 0.63, 16.62], [0.0, 2.88, 16.72], [-4.73, 2.25, 17.8], [0.0, 1.62, 18.89], [-4.73, 3.87, 18.98], [0.0, 0.0, 20.06], [-4.73, 0.63, 21.15], [0.0, 2.88, 21.24], [-4.73, 2.25, 22.33], [0.0, 1.62, 23.41], [-4.73, 3.87, 23.5], [-6.31, 0.0, 24.58], [-4.73, 0.63, 25.66], [-6.31, 2.89, 25.76], [-4.71, 2.26, 26.82], [-0.0, 1.69, 28.0], [-4.7, 3.83, 27.99], [0.1, 4.21, 29.17], [-5.39, 1.94, 31.19], [-0.19, 2.14, 52.05], [-5.26, 4.39, 52.81], [-3.82, 4.38, 50.55], [-2.29, 2.13, 50.46], [-0.62, 2.13, 48.33], [-5.38, 4.38, 48.34], [-3.78, 4.37, 46.18], [-2.25, 2.12, 46.18], [-0.63, 2.12, 44.04], [-5.4, 4.37, 44.04], [-3.78, 4.37, 41.89], [-2.25, 2.12, 41.89], [-0.63, 2.12, 39.74], [-5.4, 4.37, 39.75], [-3.78, 4.37, 37.6], [-2.25, 2.12, 37.6], [-0.66, 2.13, 35.41], [-5.45, 4.37, 35.49], [-3.48, 4.36, 33.71], [-2.08, 2.1, 33.13], [-0.37, 1.99, 29.97], [-4.52, 3.72, 31.25]], "largest_force_eV_per_A": 0.068}, "notes_on_the_results": {"warnings": ["Alone, the slab of PtO₂ has states deep in its gap, as a face that isn't fully reconstructed does. Its bare levels, the dipole and the work may therefore be far from a real surface's, and so may the line-up where the crystals hardly bond.", "The joined cell has rearranged, moving an atom of O in PtO₂ by 1.8 Å and an atom of Al in AlSb by 1.2 Å, and another search could end elsewhere.", "The crystals have begun to react or mix, and the values include that. These atoms have lost at least half of their shortest bonds to their own crystal, and are bonded to the other: 1 O of PtO₂ (from Pt to Al) and 1 Al of AlSb (from Sb to O)."]}, "run_times": ["structure search with the learned potential PET-MAD and D3 (82 atoms): 296 s on 16 vCPUs (AMD EPYC).", "r²SCAN+rVV10 potentials and edges of a bulk crystal in our DFT code, 2 runs (2 to 6 atoms): 5 to 8 s each on 16 vCPUs (AMD EPYC).", "HSE06 band edges of a bulk crystal in our DFT code, 2 runs (2 to 6 atoms): 6 to 15 s each on 16 vCPUs (AMD EPYC).", "r²SCAN+rVV10 relaxation of a slab in our DFT code, 3 runs (22 to 82 atoms): 31 to 301 s each on 16 vCPUs (AMD EPYC).", "r²SCAN+rVV10 single point of a slab in our DFT code, 3 runs (22 to 82 atoms): 12 to 84 s each on 16 vCPUs (AMD EPYC)."]}